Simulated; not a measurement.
{"series": "Light impurities in VC, at V vacancies", "what_changes": "the guest", "about": "These values are gathered from the members' own records, and the series may have further members that aren't given here. A pair of members is compared in the methods that have both. The methods disagree on it if two put it in opposite orders, each by more than any stated margin, and it's otherwise too close to tell if one is within that margin. Signs are counted likewise. A percentage is null where the mean size is within the margin. Agreement between methods doesn't show that they're right.", "quantities": [{"quantity": "the static solution energy from the guest's element, with the removed atom going to its own pure element, in eV", "methods_and_checks": ["Calculated in VASP, in an ideal crystal, at r²SCAN's structures, which began from learned potentials' searches. The other methods are single points. We found no sound measurement for this sort of guest and host, so these values are unchecked."], "members": [{"member": "H", "note": "The guest's element is taken as H₂ gas. That vacancy isn't a plain one: when alone a host atom leaves its site, and with the guest a host atom leaves its site. Its own record lists a doubt.", "r²SCAN": 4.1, "r²SCAN+rVV10": 4.26, "PBEsol": 3.65, "RPBE": 3.46}, {"member": "B", "note": "The guest's element is taken as α-rhombohedral B. That vacancy isn't a plain one: when alone a host atom leaves its site, and with the guest a host atom leaves its site. Its own record lists a doubt.", "r²SCAN": 3.67, "r²SCAN+rVV10": 3.79, "PBEsol": 3.36, "RPBE": 3.07}, {"member": "N", "note": "The guest's element is taken as N₂ gas. That vacancy isn't a plain one: when alone a host atom leaves its site, and with the guest a host atom leaves its site. Its own record lists a doubt.", "r²SCAN": 3.4, "r²SCAN+rVV10": 3.38, "PBEsol": 2.95, "RPBE": 3.27}, {"member": "O", "note": "The guest's element is taken as O₂ gas. That vacancy isn't a plain one: when alone a host atom leaves its site, and with the guest a host atom leaves its site. Its own record lists a doubt.", "r²SCAN": 1.06, "r²SCAN+rVV10": 1.08, "PBEsol": 0.87, "RPBE": 1.03}, {"member": "F", "note": "The guest's element is taken as F₂ gas. That vacancy isn't a plain one: when alone a host atom leaves its site, and with the guest a host atom leaves its site. Its own record lists a doubt.", "r²SCAN": 0.92, "r²SCAN+rVV10": 1.01, "PBEsol": 1.09, "RPBE": 0.9}, {"member": "Cl", "note": "The guest's element is taken as Cl₂ gas. In the lowest interstitial at least one of the host's atoms has left its own site, which may take a high barrier. The values assume that such an atom stays near, though it may go off altogether and leave the guest with a vacancy. By the quicker settings, the guest in the undisturbed crystal lies about 6.4 eV higher, and would have a higher solution energy, a stronger binding to vacancies and perhaps a lower barrier, by up to that much. That vacancy isn't a plain one: when alone a host atom leaves its site, and with the guest a host atom leaves its site. Its own record lists a doubt.", "r²SCAN": 5.39, "r²SCAN+rVV10": 5.33, "PBEsol": 4.96, "RPBE": 5.18}], "agreement": {"margin": 0.03, "all methods": {"on_each_member's_sign": {"agree": 6, "disagree": 0}, "on_each_pair's_order": {"agree": 13, "disagree": 2}}, "r²SCAN+rVV10 against r²SCAN": {"on_each_member's_sign": {"agree": 6, "disagree": 0}, "on_each_pair's_order": {"agree": 15, "disagree": 0}, "mean_difference": 0.0517, "mean_absolute_difference_as_percent_of_the_mean_size": 2.5, "mean_absolute_difference_in_changes_between_members_as_percent_of_their_mean_size": 5.0}, "PBEsol against r²SCAN": {"on_each_member's_sign": {"agree": 6, "disagree": 0}, "on_each_pair's_order": {"agree": 14, "disagree": 1}, "mean_difference": -0.277, "mean_absolute_difference_as_percent_of_the_mean_size": 10.8, "mean_absolute_difference_in_changes_between_members_as_percent_of_their_mean_size": 12.6}, "RPBE against r²SCAN": {"on_each_member's_sign": {"agree": 6, "disagree": 0}, "on_each_pair's_order": {"agree": 14, "disagree": 1}, "mean_difference": -0.272, "mean_absolute_difference_as_percent_of_the_mean_size": 8.8, "mean_absolute_difference_in_changes_between_members_as_percent_of_their_mean_size": 15.4}}}, {"quantity": "the static binding energy of an interstitial guest to the vacancy, positive where they attract, in eV", "methods_and_checks": ["Calculated in VASP, in an ideal crystal, at r²SCAN's structures, which began from learned potentials' searches. The other methods are single points. We found no sound measurement for this sort of guest and host, so these values are unchecked."], "members": [{"member": "H", "note": "That vacancy isn't a plain one: when alone a host atom leaves its site, and with the guest a host atom leaves its site. Its own record lists a doubt.", "r²SCAN": 2.07, "r²SCAN+rVV10": 2.13, "PBEsol": 2.05, "RPBE": 1.88}, {"member": "B", "note": "That vacancy isn't a plain one: when alone a host atom leaves its site, and with the guest a host atom leaves its site. Its own record lists a doubt.", "r²SCAN": 2.61, "r²SCAN+rVV10": 2.74, "PBEsol": 2.41, "RPBE": 2.11}, {"member": "N", "note": "That vacancy isn't a plain one: when alone a host atom leaves its site, and with the guest a host atom leaves its site. Its own record lists a doubt.", "r²SCAN": 3.67, "r²SCAN+rVV10": 3.82, "PBEsol": 3.42, "RPBE": 3.12}, {"member": "O", "note": "That vacancy isn't a plain one: when alone a host atom leaves its site, and with the guest a host atom leaves its site. Its own record lists a doubt.", "r²SCAN": 3.68, "r²SCAN+rVV10": 3.84, "PBEsol": 3.54, "RPBE": 3.15}, {"member": "F", "note": "That vacancy isn't a plain one: when alone a host atom leaves its site, and with the guest a host atom leaves its site. Its own record lists a doubt.", "r²SCAN": 3.47, "r²SCAN+rVV10": 3.63, "PBEsol": 3.29, "RPBE": 2.97}, {"member": "Cl", "note": "In the lowest interstitial at least one of the host's atoms has left its own site, which may take a high barrier. The values assume that such an atom stays near, though it may go off altogether and leave the guest with a vacancy. By the quicker settings, the guest in the undisturbed crystal lies about 6.4 eV higher, and would have a higher solution energy, a stronger binding to vacancies and perhaps a lower barrier, by up to that much. That vacancy isn't a plain one: when alone a host atom leaves its site, and with the guest a host atom leaves its site. Its own record lists a doubt.", "r²SCAN": 4.52, "r²SCAN+rVV10": 4.72, "PBEsol": 4.42, "RPBE": 3.91}], "agreement": {"margin": 0.03, "all methods": {"on_each_member's_sign": {"agree": 6, "disagree": 0}, "on_each_pair's_order": {"agree": 14, "disagree": 0, "too_close_to_tell": 1}}, "r²SCAN+rVV10 against r²SCAN": {"on_each_member's_sign": {"agree": 6, "disagree": 0}, "on_each_pair's_order": {"agree": 14, "disagree": 0, "too_close_to_tell": 1}, "mean_difference": 0.143, "mean_absolute_difference_as_percent_of_the_mean_size": 4.3, "mean_absolute_difference_in_changes_between_members_as_percent_of_their_mean_size": 5.1}, "PBEsol against r²SCAN": {"on_each_member's_sign": {"agree": 6, "disagree": 0}, "on_each_pair's_order": {"agree": 14, "disagree": 0, "too_close_to_tell": 1}, "mean_difference": -0.148, "mean_absolute_difference_as_percent_of_the_mean_size": 4.4, "mean_absolute_difference_in_changes_between_members_as_percent_of_their_mean_size": 9.5}, "RPBE against r²SCAN": {"on_each_member's_sign": {"agree": 6, "disagree": 0}, "on_each_pair's_order": {"agree": 14, "disagree": 0, "too_close_to_tell": 1}, "mean_difference": -0.48, "mean_absolute_difference_as_percent_of_the_mean_size": 14.4, "mean_absolute_difference_in_changes_between_members_as_percent_of_their_mean_size": 14.6}}}]}